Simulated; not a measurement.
{"film": "amorphous In–Ga–Zn oxide (In:Ga:Zn = 1:1:2)", "defect": "one added F", "series": "Added F atoms in amorphous In–Ga–Zn oxide (In:Ga:Zn = 1:1:2), from site to site", "method": "Plane-wave PAW DFT in our DFT code, at the one k-point (¼, ¼, ¼) and at the film's own fixed lattice. r²SCAN found the structures, with the middle of a smooth cutoff at 330 eV in the searches and then at 540 eV. HSE06, DD-PBE0 and HISS are single points at those structures, at 510 eV. DD-PBE0 has 1/ε∞ = 0.28 of exact exchange, by the film's calculated ε∞, and HISS is a double range-separated hybrid. An even number of electrons was relaxed without spin, and then tested for a lower magnetic state in r²SCAN, but not in the hybrids. \"HSE06, relaxed\" is no single point, but has each structure converged again in HSE06. At each charge DFT relaxed starting structures about the site. Where a first round of those gave a form of the wanted sort, with an even number of electrons, a learned potential proposed more. The lowest form of that sort was taken, which needn't be the lowest in the cell. Where hops were searched, it then settled, step by step, into any lower minimum that it reaches with its charge kept, either over less than 0.2 eV or, if that minimum is no hop away, by a way no higher than its lowest hop. The film wasn't annealed about it. Only the ion F⁻ was searched, between the film's atoms or in the place of an O that it pushes out. The first starts lay within about 3.5 Å of the chosen O, and were followed wherever they relaxed to. A hop moves the defect by over 1.5 Å, or changes which anions are bonded to each other. It keeps its charge all the way, and in r²SCAN has a barrier back of at least 0.15 eV. Ways on which the charge leaves for a band weren't aimed at, and don't count. A move of under 2.5 Å counts only if the ion both loses a metal and gains one. Changing places with an O was hardly searched. A hop may only cross the void that it's in, and leaving that can take several times as much, so the lowest doesn't show how mobile it is. A hop's barrier is r²SCAN's highest saddle over the start, with no zero-point energy or correction for images. Where it has several, those within 0.1 eV of that one were tested too, and some lower ones, as where its prefactor is large. Its rate adds the waiting time over any of them that lengthens the wait by a quarter or more in some method. An untested one may still be the slowest. A rate is along that one way, and counts no time in any minimum but the start. A hop's end may fall further. A single hop may be undone, so these aren't the activation energies of diffusion. Climbing-image nudged elastic bands (NEBs) ran towards the likeliest neighbouring minima. A saddle was sought at each hump, and any that converged was relaxed down both sides, until saddles, or NEBs with no hump, joined the two ends, or a few rounds had run. The lowest hops found are given, with each sort of end in turn. Rates are from harmonic transition-state theory with quantum modes and no thermal expansion, times Skodje and Truhlar's tunnelling factor for a parabolic barrier. A prefactor is one saddle's rate divided by exp(−barrier/kT), so it includes the zero-point energy, which the barrier leaves out. Every method's rate has r²SCAN's prefactor, in which any other mode within 15 cm⁻¹ of zero counts as 15. The modes are the whole cell's, at the lower cutoff. Structures and charges are r²SCAN's. A way that was still unjoined after a few rounds of NEBs was dropped, unless those put it under every joined hop, in which case more were run. In, Ga and Zn count as bonded to O, F or N within 2.65, 2.35 and 2.5 Å, and to Cl within 0.35 more. Two anions are bonded within 2.1 Å, or 2.3 with Cl. A metal's count of O leaves out an added O₂. Its bond to O is broken or made if it passes that length by 0.15 Å on both sides.", "film's_making": "The film is modelled by 8 cubic, periodic and stoichiometric cells of 162 atoms, with no surface and no hydrogen of their own. A learned potential cooled each from a melt, at 30 K/ps from 1,900 to 700 K, at no pressure. Most compositions were cooled more slowly, but those like this one then tend to crystallise. r²SCAN relaxed the cells to zero pressure, though a cube keeps a shear stress of about 1 GPa, and aged them: it put a vacancy (neutral, and +2) or a proton at each O, or a hydride beside each metal atom, relaxed, undid that and relaxed again, and kept any form that was over 0.04 eV lower with no O–O or metal–metal bond. A wider search can still find lower ones. A sputtered or ALD film isn't made so, and its structure may differ.", "known_errors": "At 14 sites of seven such defects in two compositions, r²SCAN's search was repeated with about twice the starts and paths. Two, of F and Cl in an O's place, found lower starts and hadn't ended. Of the others' 14 lowest barriers, eight stayed within 0.05 eV, and six fell, by 3 to 23%, so a lower hop is often missed. Converged again in cells four times as large, in r²SCAN at the lower cutoff, 13 barriers moved by 0.06 eV (root mean square; 4% of their mean), and one of them by about 20%. Another, which moves 26 atoms, didn't converge there. At the same structures, 94 r²SCAN barriers, none of them O₂'s, differed in VASP by 0.05 eV (root mean square; 4% of their mean), and the oxide ion's by 9%. Against the RPA at the same structures, 131 barriers of F, Cl, N₂ and the oxide ion differed by 8% in r²SCAN, 4% in HSE06, 5% in DD-PBE0 and 14% in HISS (root mean squares, over their mean of 1.3 eV). These defects' prefactors weren't tested, and nor was the harmonic approximation.", "lab_check": "We know of no measured barrier or rate that is surely this defect's, so these values are unchecked.", "cell": {"atoms": "In18 Ga18 Zn36 O90", "side_Å": 12.61, "film's_density_g/cm³": 5.67}, "site": "cell 3, site 120, an O that was chosen at random, apart from its cell's others", "charges": [{"charge": "−1", "start": {"it_is": "a fluoride ion", "its_anions": [{"atom": "F", "its_metals_(and_how_many_O_each_has)": "Zn at 1.95 Å (4 O), Ga at 2.00 Å (4 O), Zn at 2.47 Å (5 O)", "Bader_charge_e": -0.8}]}, "search": "42 relaxations at neighbouring places, 33 NEBs and 39 saddles, some of which may be the same", "hops": [{"hop": "F moves to another place", "its_move_Å": 2.83, "its_metals": {"kept": "none", "lost": "GaZn2", "gained": "InZn"}, "saddles_on_the_way": 1, "film's_change": {"furthest_move": "F by 2.83 Å", "move_over_0.5_Å": "1 F"}, "saddle": {"its_unstable_mode_moves_most": "F", "its_anions": [{"atom": "F", "its_metals_(and_how_many_O_each_has)": "In at 2.16 Å (5 O)", "Bader_charge_e": -0.81}], "atoms_within_3.5_Å_of_the_moving_F_xyz": "F 0.00 0.00 0.00; In 0.77 -1.51 -1.35; O 1.97 0.25 -1.51; O -1.32 -1.88 -1.38; O -0.83 -2.10 1.62; In 0.72 1.74 -2.15; Ga 2.86 0.53 0.09; O -0.96 1.88 2.05; Zn -1.96 -0.28 -2.34; Zn 0.52 -1.37 2.74; Zn -2.80 -1.49 0.00; O -0.17 3.17 -0.91; Ga -0.99 3.18 0.73; O 3.13 -1.27 0.73; O 2.66 1.60 1.58; O -1.25 1.35 -2.96", "imaginary_wavenumber_cm⁻¹": 122}, "end": {"it_is": "a fluoride ion", "its_anions": [{"atom": "F", "its_metals_(and_how_many_O_each_has)": "Zn at 2.08 Å (4 O), In at 2.25 Å (5 O)", "Bader_charge_e": -0.81}]}, "end_over_the_start_eV": {"r²SCAN": 0.49, "HSE06": 0.56, "DD-PBE0": 0.56, "HISS": 0.56, "HSE06, relaxed": 0.55}, "barrier_eV": {"r²SCAN": 1.01, "HSE06": 1.09, "DD-PBE0": 1.12, "HISS": 1.21, "HSE06, relaxed": 1.09}, "barrier's_range_across_methods": {"eV": 0.2, "percent_of_their_mean": 18}, "zero-point_change_eV": -0.02, "rates": {"100 °C": {"prefactor_THz": 11.0, "log10_of_the_rate_per_second": {"r²SCAN": -0.6, "HSE06": -1.7, "DD-PBE0": -2.2, "HISS": -3.4, "HSE06, relaxed": -1.6}, "range_in_decades": 2.8}, "250 °C": {"prefactor_THz": 9.9, "log10_of_the_rate_per_second": {"r²SCAN": 3.3, "HSE06": 2.5, "DD-PBE0": 2.2, "HISS": 1.3, "HSE06, relaxed": 2.5}, "range_in_decades": 2.0}, "400 °C": {"prefactor_THz": 9.7, "log10_of_the_rate_per_second": {"r²SCAN": 5.4, "HSE06": 4.8, "DD-PBE0": 4.6, "HISS": 3.9, "HSE06, relaxed": 4.9}, "range_in_decades": 1.5}}}, {"hop": "F moves to another place", "its_move_Å": 3.09, "its_metals": {"kept": "none", "lost": "GaZn2", "gained": "Ga2Zn"}, "saddles_on_the_way": 1, "film's_change": {"furthest_move": "F by 3.09 Å", "move_over_0.5_Å": "1 F"}, "saddle": {"its_unstable_mode_moves_most": "F", "its_anions": [{"atom": "F", "its_metals_(and_how_many_O_each_has)": "Zn at 1.99 Å (4 O), Zn at 2.38 Å (4 O)", "Bader_charge_e": -0.81}], "atoms_within_3.5_Å_of_the_moving_F_xyz": "F 0.00 0.00 0.00; Zn -1.47 -1.19 -0.60; Zn 1.16 -1.28 1.63; O -0.12 -2.37 0.73; O -0.21 2.17 1.37; O 2.14 0.19 -1.87; O -0.48 -1.87 -2.26; O -2.63 -1.40 1.00; Ga -0.30 3.15 -0.18; Ga -1.87 1.68 1.95; O -2.62 0.04 -1.87; Zn 1.74 1.98 1.91; O 1.56 0.17 2.91; Ga -1.45 -2.20 2.11; In 1.59 -1.74 -2.42", "imaginary_wavenumber_cm⁻¹": 96}, "end": {"it_is": "a fluoride ion", "its_anions": [{"atom": "F", "its_metals_(and_how_many_O_each_has)": "Ga at 2.09 Å (4 O), Zn at 2.12 Å (4 O), Ga at 2.31 Å (4 O)", "Bader_charge_e": -0.81}]}, "end_over_the_start_eV": {"r²SCAN": 0.4, "HSE06": 0.46, "DD-PBE0": 0.48, "HISS": 0.55, "HSE06, relaxed": 0.46}, "barrier_eV": {"r²SCAN": 1.05, "HSE06": 1.05, "DD-PBE0": 1.06, "HISS": 1.07, "HSE06, relaxed": 1.04}, "barrier's_range_across_methods": {"eV": 0.03, "percent_of_their_mean": 2}, "zero-point_change_eV": -0.02, "rates": {"100 °C": {"prefactor_THz": 45.0, "log10_of_the_rate_per_second": {"r²SCAN": -0.5, "HSE06": -0.5, "DD-PBE0": -0.7, "HISS": -0.8, "HSE06, relaxed": -0.4}, "range_in_decades": 0.3}, "250 °C": {"prefactor_THz": 46.0, "log10_of_the_rate_per_second": {"r²SCAN": 3.6, "HSE06": 3.6, "DD-PBE0": 3.4, "HISS": 3.4, "HSE06, relaxed": 3.6}, "range_in_decades": 0.2}, "400 °C": {"prefactor_THz": 47.0, "log10_of_the_rate_per_second": {"r²SCAN": 5.8, "HSE06": 5.8, "DD-PBE0": 5.7, "HISS": 5.7, "HSE06, relaxed": 5.9}, "range_in_decades": 0.2}}}], "barriers_of_the_other_hops_that_were_found,_in_r²SCAN_at_the_lower_cutoff_eV": [1.1, 1.12, 1.2, 1.54, 1.73]}], "note_on_the_runs": "A run of rough relaxations has up to four, with the time of all and the steps of the longest.", "run_times": ["rough r²SCAN relaxations of a search, in our DFT code, 12 runs (163 atoms): 87 to 1,402 s each on 4 vCPUs (AMD EPYC, Intel Xeon).", "rough r²SCAN bands, with their saddles and descents, in our DFT code, 33 runs (163 atoms): 228 to 4,473 s each on 4 vCPUs (AMD EPYC, Intel Xeon).", "r²SCAN saddle search and single point, in our DFT code, 2 runs (163 atoms): 281 to 369 s each on 8 vCPUs (AMD EPYC, Intel Xeon).", "single points in HSE06, DD-PBE0, HISS, with the search for lower states, in our DFT code, 3 runs (163 atoms): 41 to 63 s each on one H100.", "HSE06 saddle search and single point, in our DFT code, 2 runs (163 atoms): 29 to 35 s each on one H100.", "r²SCAN relaxation and single point, in our DFT code, 2 runs (163 atoms): 176 to 197 s each on 8 vCPUs (AMD EPYC).", "HSE06 relaxation and single point, in our DFT code (163 atoms): 30 s on one H100.", "the whole cell's rough r²SCAN force constants, by finite differences, in our DFT code, 3 runs (163 atoms): 185 to 207 s each on one H100.", "single points in HSE06, DD-PBE0, HISS, with the search for lower states, in our DFT code (163 atoms): 549 s on 16 vCPUs (AMD EPYC).", "HSE06 relaxation and single point, in our DFT code (163 atoms): 764 s on 16 vCPUs (Intel Xeon)."]}